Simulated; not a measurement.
{"material": "P6₄22 TaSi₂(10-10) on P-1 Te₃SeO₈(001)", "family": "metals on semiconductors and insulators", "design": {"substrate": "Te3SeO8", "film": "TaSi2", "fit": 1}, "method": "One abrupt interface between two stoichiometric slabs in vacuum, at 0 K, with the film strained to the substrate. Indices are on the axes of each space group's standard setting. Each crystal was relaxed beforehand in r²SCAN+rVV10 in VASP. The learned potential PET-MAD ranked its faces and endings, and with D3 chose the arrangement, and but for magnetic metals and some other magnets set the film's thinning and inner displacements and each slab's far face, which DFT holds as they are. r²SCAN+rVV10 in our DFT code (PAW, 480 eV, dipole correction) relaxed up to 6 Å on each side of the interface, and the same atoms of each slab alone, for up to three pairs of endings. The values are those of the pair with the highest work of separation less the cost of its two cuts, which is the potential's less what the bare slabs gain in DFT. Band edges are those of the unstrained bulk crystals in HSE06, plus any spin–orbit shift from r²SCAN in VASP, lined up by the atoms' potentials in each slab's middle, and followed to the interface along any field there.", "check_against_measurements": {"summary": "The barriers were compared with published measurements on 249 pairs, whatever face was measured and with a pair's two barriers related by its measured gap, and were 0.45 eV off for electrons and 0.53 for holes (root mean square), with the largest misses on wide gaps. Their differences between two substrates under one metal beat predicting none, though for electrons only narrowly without the gaps of over 5 eV, but those between two metals on one substrate didn't: they were 0.44 eV off against 0.38, though 70% of those measured at 0.2 eV or more had the right sign. The works were compared with those of 62 pairs, mostly from liquid drops on ceramics or glass and then raised by 28% (the median by which the solid metals' calculated surface energies exceed their liquids' measured surface tensions), and were 0.76 J/m² too high on average, most of all on nitrides, SiC and diamond, and their differences were worse than predicting none (1.04 against 0.54 J/m²). The dipole is unchecked. Where two metals' barriers were calculated to differ by 0.65 eV or more, the measured difference was typically a third of that, so a ranking of metals is the calculation's, and may not hold in real contacts. The 25 electron barriers that were calculated at 0.6 eV or less, with 1.5 eV or more for holes, were 0.5 eV too low on average. About a fifth of the library was added after this comparison: most of its magnets, ordered alloys and semimetals, every crystal of over 24 atoms, and those with Pr, Nd or a noble gas. Eleven electron barriers with those metals, seven of them Cr's, were then 0.77 eV off, or 0.43 without Cr on BN, which was 2.2 eV too low. Three more were stopped unfinished.", "properties": {"electron barrier": {"bar": "missed, with an error in a change of substrate of 0.63 eV, against a bar of 0.40 and 1.31 for predicting no change", "least_change_taken_as_resolved": "0.65 eV"}, "hole barrier": {"bar": "missed, with an error in a change of substrate of 0.80 eV, against a bar of 0.40 and 1.71 for predicting no change", "least_change_taken_as_resolved": "0.8 eV"}}, "failed": {"a barrier's change between two metals on one substrate": "an error of 0.44 eV, against a bar of 0.40 and 0.38 for predicting no change", "work of separation": "an error in a change of 1.04 J/m², against a bar of 0.45 and 0.54 for predicting no change"}}, "known_limit": "Against measurements of liquid metals on crystals with a gap, this method's works of separation did worse than predicting no change. They are those of ideal, clean faces, and can be many times the measured ones, above all on diamond, SiC and nitrides.", "warnings": ["Nothing tests how far the two crystals would react in time, or whether this interface could be grown. Other faces, endings or oxygen contents can give very different values."], "caution": "Some of these results are doubtful; see the notes after them.", "substrate": {"formula": "Te3SeO8", "space_group": "P-1", "lattice_lengths_A": [4.82, 6.884, 11.48], "face": "(001)", "cells_in_the_ending": 1, "outer_planes_before_relaxing": "SeO, O at 0.8 Å, TeO₂ at 1.5 Å, TeO₂ at 2.8 Å", "on_the_relaxed_bare_face": "each element's outermost atom lies at a depth of 0.0 Å for O, 0.2 Å for Se and 1.3 Å for Te", "hse06_gap_eV": 3.92, "r2scan_rvv10_gap_without_spin_orbit_coupling_eV": 3.23, "spin_orbit_coupling_included": true, "bare_ionisation_energy_eV": 6.85, "bare_electron_affinity_eV": 2.94}, "film": {"formula": "TaSi2", "space_group": "P6_422", "lattice_lengths_A": [4.767, 4.767, 6.553], "face": "(10-10)", "cells_in_the_ending": 1, "outer_planes_before_relaxing": "Ta, Si₂ at 0.7 Å, Si at 1.3 Å, Ta₂ at 2.1 Å", "on_the_relaxed_bare_face": "each element's outermost atom lies at a depth of 0.0 Å for Ta and 0.3 Å for Si", "note": "The lattice lengths are the unstrained crystal's, and the bare levels the strained film's.", "bare_work_function_eV": 3.84}, "fit": "2 cells of TaSi₂(10-10) on 2 of Te₃SeO₈(001), with [1-210] along [100], in 62.3 Å² and 150 atoms; the film is strained by +1.1% and −1.4% in the plane and +0.3% along its normal", "values": {"electron_barrier_eV": 2.06, "hole_barrier_eV": 1.85, "work_of_separation_J_per_m2": 2.4, "shortest_distance_across_A": 1.63, "interface_dipole_eV": -1.16}, "standard_errors": {}, "definitions": {"electron_barrier_eV": "The substrate's conduction edge less the Fermi level.", "hole_barrier_eV": "The Fermi level less the substrate's valence edge.", "work_of_separation_J_per_m2": "The energy to part the interface into two relaxed slabs, with the film still strained.", "shortest_distance_across_A": "The shortest distance between an atom of the substrate and one of the film.", "interface_dipole_eV": "How far joining raises the film's levels against the substrate's, from where a common vacuum level puts them."}, "search": ["the learned potential PET-MAD, with D3's dispersion, relaxed 32 placings of 2 pairs of endings, and has a work of separation of 2.32 J/m² for this one", "Te₃SeO₈ ends, before relaxing and in one cell of its face, in SeO, O at 0.8 Å, TeO₂ at 1.5 Å, TeO₂ at 2.8 Å", "TaSi₂ ends, before relaxing and in one cell of its face, in Ta, Si₂ at 0.7 Å, Si at 1.3 Å, Ta₂ at 2.1 Å", "TaSi₂ is chiral, and the search may have laid it in either hand"], "other_endings": [], "bonding": "shortest distance across 1.63 Å (Si–O, the film's atom first); contacts within 1.17 times their covalent radii and 0.7 Å of both atoms' shortest: Si–O 3.2 per nm² at 1.63–1.67 Å, Ta–O 6.4 per nm² at 1.82–2.28 Å, Si–Te 1.6 per nm² at 2.77 Å", "structure": {"cell_A": [[4.82, 0.0, 0.0], [-0.071, 12.923, 0.0], [0.0, 0.0, 48.0]], "symbols": "O Se O Te O O Te O O Te O O O O Te O O Te O O Te O Se O O Se O Te O O Te O O Te O O O O Te O O Te O O Te O Se O O Se O Te O O Te O O Te O O O O Te O O Te O O Te O Se O O Se O Te O O Te O O Te O O O O Te O O Te O O Te O Se O Si Si Si Ta Ta Si Si Si Ta Si Si Si Ta Ta Si Si Si Ta Si Si Si Ta Ta Si Si Si Ta Si Si Si Ta Ta Si Si Si Ta Si Si Si Ta Ta Si Si Si Ta Si Si Si Ta Ta Si Si Si Ta", "substrate_atoms": 96, "positions_from_the_learned_potential_A": [[1.8, 0.98, 7.28], [3.03, 2.13, 7.55], [2.15, 3.5, 8.11], [3.14, 6.08, 8.64], [4.73, 5.04, 8.69], [3.8, 1.57, 8.96], [0.9, 3.76, 9.93], [1.28, 0.81, 10.08], [2.18, 5.16, 10.19], [2.82, 1.0, 11.29], [2.34, 2.85, 11.33], [0.04, 4.71, 11.5], [1.69, 0.48, 12.76], [4.24, 2.31, 12.88], [3.73, 4.14, 12.96], [4.36, 0.02, 14.04], [0.45, 4.36, 14.14], [0.82, 1.39, 14.31], [2.76, 3.56, 15.27], [1.82, 0.09, 15.52], [0.97, 5.53, 15.57], [4.39, 1.63, 16.15], [3.5, 3.0, 16.7], [4.75, 4.16, 16.95], [1.99, 5.75, 18.46], [0.87, 0.44, 18.7], [4.79, 1.82, 19.25], [0.95, 4.38, 19.84], [2.55, 3.36, 19.89], [3.98, 6.35, 20.14], [3.54, 2.06, 21.09], [1.47, 5.55, 21.26], [0.01, 3.43, 21.36], [3.01, 5.77, 22.45], [0.12, 1.14, 22.53], [2.67, 2.97, 22.65], [1.94, 5.29, 24.01], [2.35, 0.62, 23.79], [1.54, 2.32, 24.15], [4.57, 4.67, 25.36], [2.82, 2.78, 25.65], [0.79, 6.21, 25.29], [0.83, 0.84, 25.81], [2.1, 5.09, 27.53], [3.58, 3.77, 27.13], [0.12, 7.03, 27.9], [0.14, 1.23, 27.44], [2.61, 2.56, 28.35], [4.17, 7.45, 7.28], [0.59, 8.59, 7.55], [4.52, 9.96, 8.11], [0.69, 12.54, 8.64], [2.29, 11.5, 8.69], [1.36, 8.03, 8.96], [3.28, 10.22, 9.93], [3.66, 7.27, 10.08], [4.56, 11.63, 10.19], [0.38, 7.46, 11.29], [4.71, 9.31, 11.33], [2.42, 11.17, 11.5], [4.07, 6.94, 12.76], [1.79, 8.77, 12.88], [1.29, 10.6, 12.96], [1.91, 6.48, 14.04], [2.82, 10.82, 14.14], [3.19, 7.85, 14.31], [0.31, 10.02, 15.27], [4.19, 6.55, 15.52], [3.34, 11.99, 15.57], [1.95, 8.09, 16.15], [1.05, 9.47, 16.7], [2.3, 10.62, 16.95], [4.37, 12.21, 18.46], [3.24, 6.9, 18.7], [2.34, 8.28, 19.25], [3.32, 10.84, 19.84], [0.1, 9.82, 19.89], [1.53, 12.81, 20.14], [1.1, 8.52, 21.09], [3.84, 12.02, 21.26], [2.38, 9.89, 21.36], [0.56, 12.23, 22.45], [2.5, 7.6, 22.53], [0.22, 9.43, 22.65], [4.2, 11.69, 23.87], [4.62, 6.97, 23.72], [3.95, 8.82, 24.1], [1.97, 11.15, 25.1], [0.63, 8.84, 25.28], [3.3, 12.5, 25.4], [3.27, 7.24, 25.88], [4.3, 11.02, 26.39], [1.18, 10.26, 26.74], [1.96, 11.93, 27.72], [3.29, 7.82, 27.54], [0.12, 9.9, 28.53], [-0.01, 4.42, 40.72], [2.79, 1.82, 40.71], [1.34, 12.81, 40.29], [2.53, 4.18, 39.54], [0.26, 2.05, 39.55], [3.75, 12.81, 38.94], [2.68, 2.05, 38.11], [0.1, 4.19, 38.12], [1.34, 12.81, 37.49], [2.64, 4.22, 36.84], [0.14, 2.03, 36.84], [3.75, 12.81, 36.22], [0.18, 4.2, 35.46], [2.6, 2.04, 35.46], [1.33, 12.82, 34.7], [0.26, 2.04, 34.06], [2.53, 4.2, 34.07], [3.74, 12.82, 33.37], [0.26, 4.21, 32.74], [2.55, 2.04, 32.75], [1.33, 12.82, 32.08], [2.63, 4.22, 31.42], [0.19, 2.06, 31.35], [3.74, 12.84, 30.47], [2.53, 2.13, 29.93], [0.28, 4.22, 30.03], [1.35, 12.8, 29.26], [-0.05, 10.88, 40.72], [2.76, 8.28, 40.71], [1.37, 6.35, 40.29], [2.49, 10.65, 39.54], [0.22, 8.51, 39.55], [3.79, 6.35, 38.94], [2.65, 8.52, 38.11], [0.06, 10.65, 38.12], [1.37, 6.35, 37.49], [2.6, 10.68, 36.84], [0.11, 8.49, 36.84], [3.78, 6.35, 36.22], [0.14, 10.66, 35.46], [2.57, 8.5, 35.46], [1.38, 6.35, 34.72], [0.22, 8.5, 34.08], [2.48, 10.67, 34.06], [3.79, 6.34, 33.42], [0.2, 10.67, 32.76], [2.5, 8.5, 32.79], [1.4, 6.35, 32.09], [2.55, 10.66, 31.37], [0.12, 8.48, 31.45], [3.85, 6.31, 30.6], [2.5, 8.39, 30.22], [0.16, 10.64, 29.97], [1.48, 6.25, 29.04]], "relaxed_positions_A": [[1.8, 0.98, 7.28], [3.03, 2.13, 7.55], [2.15, 3.5, 8.11], [3.14, 6.08, 8.64], [4.73, 5.04, 8.69], [3.8, 1.57, 8.96], [0.9, 3.76, 9.93], [1.28, 0.81, 10.08], [2.18, 5.16, 10.19], [2.82, 1.0, 11.29], [2.34, 2.85, 11.33], [0.04, 4.71, 11.5], [1.69, 0.48, 12.76], [4.24, 2.31, 12.88], [3.73, 4.14, 12.96], [4.36, 0.02, 14.04], [0.45, 4.36, 14.14], [0.82, 1.39, 14.31], [2.76, 3.56, 15.27], [1.82, 0.09, 15.52], [0.97, 5.53, 15.57], [4.39, 1.63, 16.15], [3.5, 3.0, 16.7], [4.75, 4.16, 16.95], [1.99, 5.75, 18.46], [0.87, 0.44, 18.7], [4.79, 1.82, 19.25], [0.95, 4.38, 19.84], [2.55, 3.36, 19.89], [3.98, 6.35, 20.14], [3.54, 2.06, 21.09], [1.47, 5.55, 21.26], [0.01, 3.43, 21.36], [3.01, 5.77, 22.45], [0.12, 1.14, 22.53], [2.67, 2.97, 22.65], [2.03, 5.35, 24.07], [2.19, 0.51, 23.83], [1.65, 2.38, 24.22], [5.02, 4.68, 25.82], [3.06, 2.5, 25.4], [0.96, 6.27, 25.41], [0.65, 0.88, 26.05], [2.36, 5.46, 28.29], [3.7, 3.75, 27.67], [0.05, 7.04, 28.16], [-0.08, 1.23, 27.62], [2.37, 2.71, 28.64], [4.17, 7.45, 7.28], [0.59, 8.59, 7.55], [4.52, 9.96, 8.11], [0.69, 12.54, 8.64], [2.29, 11.5, 8.69], [1.36, 8.03, 8.96], [3.28, 10.22, 9.93], [3.66, 7.27, 10.08], [4.56, 11.63, 10.19], [0.38, 7.46, 11.29], [4.71, 9.31, 11.33], [2.42, 11.17, 11.5], [4.07, 6.94, 12.76], [1.79, 8.77, 12.88], [1.29, 10.6, 12.96], [1.91, 6.48, 14.04], [2.82, 10.82, 14.14], [3.19, 7.85, 14.31], [0.31, 10.02, 15.27], [4.19, 6.55, 15.52], [3.34, 11.99, 15.57], [1.95, 8.09, 16.15], [1.05, 9.47, 16.7], [2.3, 10.62, 16.95], [4.37, 12.21, 18.46], [3.24, 6.9, 18.7], [2.34, 8.28, 19.25], [3.32, 10.84, 19.84], [0.1, 9.82, 19.89], [1.53, 12.81, 20.14], [1.1, 8.52, 21.09], [3.84, 12.02, 21.26], [2.38, 9.89, 21.36], [0.56, 12.23, 22.45], [2.5, 7.6, 22.53], [0.22, 9.43, 22.65], [4.24, 11.73, 23.96], [4.62, 6.95, 23.86], [3.98, 8.82, 24.11], [1.97, 11.21, 25.22], [0.71, 9.0, 25.21], [3.29, 12.67, 25.38], [3.36, 7.5, 26.11], [4.24, 11.1, 26.58], [1.12, 10.34, 26.7], [1.73, 11.92, 27.91], [3.7, 8.27, 27.63], [-0.11, 9.34, 29.54], [-0.25, 4.4, 41.05], [2.56, 1.8, 41.05], [1.11, 12.79, 40.63], [2.29, 4.16, 39.88], [0.02, 2.03, 39.88], [3.52, 12.79, 39.28], [2.45, 2.03, 38.45], [-0.14, 4.16, 38.46], [1.1, 12.79, 37.83], [2.41, 4.2, 37.18], [-0.09, 2.0, 37.18], [3.51, 12.79, 36.56], [-0.06, 4.18, 35.79], [2.37, 2.02, 35.8], [1.1, 12.79, 35.01], [0.02, 2.03, 34.35], [2.29, 4.17, 34.36], [3.51, 12.79, 33.68], [0.02, 4.2, 33.06], [2.3, 2.01, 33.05], [1.1, 12.82, 32.41], [2.35, 4.18, 31.71], [-0.06, 2.06, 31.65], [3.52, 12.81, 30.68], [2.24, 2.08, 30.18], [-0.04, 4.21, 30.19], [1.19, 12.74, 29.48], [-0.28, 10.86, 41.05], [2.52, 8.26, 41.05], [1.14, 6.33, 40.63], [2.26, 10.62, 39.88], [-0.01, 8.49, 39.88], [3.55, 6.33, 39.28], [2.42, 8.49, 38.45], [-0.17, 10.63, 38.46], [1.14, 6.33, 37.83], [2.37, 10.66, 37.18], [-0.12, 8.47, 37.18], [3.55, 6.33, 36.56], [-0.09, 10.64, 35.79], [2.33, 8.48, 35.8], [1.14, 6.33, 35.04], [-0.0, 8.5, 34.36], [2.26, 10.64, 34.37], [3.55, 6.34, 33.73], [-0.01, 10.65, 33.05], [2.27, 8.47, 33.07], [1.14, 6.35, 32.43], [2.36, 10.66, 31.72], [-0.07, 8.48, 31.65], [3.59, 6.32, 31.01], [2.31, 8.49, 30.35], [-0.01, 10.74, 30.38], [1.25, 6.3, 29.46]], "largest_force_eV_per_A": 0.053}, "notes_on_the_results": {"warnings": ["The joined cell has rearranged, moving an atom of O in Te₃SeO₈ by 1.8 Å, and another search could end elsewhere.", "The crystals have begun to react or mix, and the values include that. These atoms have lost at least half of their shortest bonds to their own crystal, and are bonded to the other: 1 O of Te₃SeO₈ (from Te to Ta), 1 Se of Te₃SeO₈ (from O to Ta), 2 O of Te₃SeO₈ (from Se to Si) and 1 O of Te₃SeO₈ (from Se to Ta)."]}, "run_times": ["structure search with the learned potential PET-MAD and D3 (150 atoms): 537 s on 16 vCPUs (AMD EPYC).", "r²SCAN+rVV10 potentials and edges of a bulk crystal in our DFT code (24 atoms): 10 s on 16 vCPUs (AMD EPYC).", "HSE06 band edges of a bulk crystal in our DFT code (24 atoms): 25 s on 16 vCPUs (AMD EPYC).", "r²SCAN+rVV10 relaxation of a slab in our DFT code, 4 runs (54 to 150 atoms): 59 to 1,636 s each on 16 vCPUs (AMD EPYC, Intel Xeon).", "r²SCAN+rVV10 single point of a slab in our DFT code (150 atoms): 312 s on 60 vCPUs (Intel Xeon).", "r²SCAN+rVV10 single point of a slab in our DFT code, 2 runs (54 to 96 atoms): 176 to 408 s each on 16 vCPUs (Intel Xeon)."]}